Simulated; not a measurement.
{"material": "Immm RbO(001) on I4/mmm Bi₂O₂Se(103)", "family": "junctions of semiconductors and insulators", "design": {"substrate": "Bi2O2Se", "film": "RbO", "fit": 1}, "method": "One abrupt interface between two stoichiometric slabs in vacuum, at 0 K, with the film strained to the substrate. Indices are on the axes of each space group's standard setting. Each crystal was relaxed beforehand in r²SCAN+rVV10 in VASP. The learned potential PET-MAD ranked its faces and endings, and with D3 chose the arrangement, and but for magnetic metals and some other magnets set the film's thinning and inner displacements and each slab's far face, which DFT holds as they are. r²SCAN+rVV10 in our DFT code (PAW, 480 eV, dipole correction) relaxed up to 6 Å on each side of the interface, and the same atoms of each slab alone, for up to three pairs of endings. The values are those of the pair with the highest work of separation less the cost of its two cuts, which is the potential's less what the bare slabs gain in DFT. Band edges are those of the unstrained bulk crystals in HSE06, plus any spin–orbit shift, lined up by the atoms' potentials in each slab's middle, and followed to the interface along any field there. The spin–orbit shifts of Bi₂O₂Se are HSE06's own, on that build. They're how far the whole zone's edges move, against the mean potential, when the coupling is turned on. The spin–orbit shifts of RbO are from r²SCAN in VASP.", "check_against_measurements": {"summary": "The valence offsets were compared with published measurements on 103 pairs, whatever face was measured, and the conduction offsets on 40, many of them derived from measured gaps. They were 0.91 and 0.93 eV off (root mean square). Half of the valence offsets were within 0.38 eV, but 19 missed by over 1 eV, and the worst by 3.9 eV. Sorted afterwards, those with a face that is said to be made neutral by a partly filled plane, or with a warning of a field, did no better than predicting no change, and those with a gap of over 6 eV were about 1.2 eV off. The work and the dipole are unchecked. About a fifth of the library was added after this comparison: most of its magnets, ordered alloys and semimetals, every crystal of over 24 atoms, and those with Pr, Nd or a noble gas.", "properties": {"valence offset": {"bar": "missed, with a mean error in a change of 0.92 eV, against a bar of 0.35 and 1.76 for predicting no change", "least_change_taken_as_resolved": "0.95 eV"}, "conduction offset": {"bar": "missed, with a mean error in a change of 0.70 eV, against a bar of 0.35 and 1.42 for predicting no change", "least_change_taken_as_resolved": "0.95 eV"}}}, "known_limit": "Our DFT code often warns that a k-mesh, which is shifted off Γ, lacks the crystal's symmetry. For 107 bulk crystals with that warning, the HSE06 gaps were within 0.1 eV of VASP's. Its effect on the slabs is untested.", "warnings": ["Nothing tests how far the two crystals would react in time, or whether this interface could be grown. Other faces, endings or oxygen contents can give very different values."], "caution": "Some of these results are doubtful; see the notes after them.", "substrate": {"formula": "Bi2O2Se", "space_group": "I4/mmm", "lattice_lengths_A": [3.884, 3.884, 12.224], "face": "(103)", "cells_in_the_ending": 1, "outer_planes_before_relaxing": "O, BiSe at 0.6 Å, Bi at 0.9 Å, O at 1.4 Å", "on_the_relaxed_bare_face": "each element's outermost atom lies at a depth of 0.0 Å for O, 0.6 Å for Bi and 0.8 Å for Se", "hse06_gap_eV": 0.86, "r2scan_rvv10_gap_without_spin_orbit_coupling_eV": 0.85, "spin_orbit_coupling_included": true, "bare_ionisation_energy_eV": 5.47, "bare_electron_affinity_eV": 4.61}, "film": {"formula": "RbO", "space_group": "Immm", "lattice_lengths_A": [4.14, 5.951, 7.025], "face": "(001)", "cells_in_the_ending": 1, "outer_planes_before_relaxing": "Rb, O₂ at 1.7 Å (the cut goes through a plane of Rb₂, and leaves it partly filled, with Rb)", "on_the_relaxed_bare_face": "each element's outermost atom lies at a depth of 0.0 Å for Rb and 1.5 Å for O", "note": "The lattice lengths are the unstrained crystal's, and the bare levels the strained film's.", "hse06_gap_eV": 3.49, "r2scan_rvv10_gap_without_spin_orbit_coupling_eV": 2.21, "spin_orbit_coupling_included": true, "bare_ionisation_energy_eV": 2.14, "bare_electron_affinity_eV": -1.34}, "fit": "4 cells of RbO(001) on 3 of Bi₂O₂Se(103), with [2-10] along [3-3-1], in 98.4 Å² and 216 atoms; the film is strained by +2.0% and −2.1% in the plane and +0.4% along its normal", "values": {"valence_offset_eV": 0.7, "conduction_offset_eV": 3.33, "work_of_separation_J_per_m2": 0.41, "shortest_distance_across_A": 2.79, "interface_dipole_eV": -2.63, "alignment": "staggered (type II), with the lower conduction edge in Bi₂O₂Se and the higher valence edge in RbO"}, "standard_errors": {"valence_offset_eV": 0.2, "conduction_offset_eV": 0.2, "interface_dipole_eV": 0.2}, "definitions": {"valence_offset_eV": "The film's valence edge less the substrate's.", "conduction_offset_eV": "The film's conduction edge less the substrate's.", "work_of_separation_J_per_m2": "The energy to part the interface into two relaxed slabs, with the film still strained.", "shortest_distance_across_A": "The shortest distance between an atom of the substrate and one of the film.", "interface_dipole_eV": "How far joining raises the film's levels against the substrate's, from where a common vacuum level puts them.", "standard_errors": "Rough allowances for tied endings, a field in a slab, charge in r²SCAN's bands or a semimetal's gap on the k-mesh. They aren't statistical, and leave out the method's own error."}, "search": ["the learned potential PET-MAD, with D3's dispersion, relaxed 32 placings, and has a work of separation of 0.56 J/m² for this one", "Bi₂O₂Se ends, before relaxing and in one cell of its face, in O, BiSe at 0.6 Å, Bi at 0.9 Å, O at 1.4 Å", "RbO ends, before relaxing and in one cell of its face, in Rb, O₂ at 1.7 Å (the cut goes through a plane of Rb₂, and leaves it partly filled, with Rb)"], "other_endings": [], "bonding": "shortest distance across 2.79 Å (Rb–O, the film's atom first); contacts within 1.17 times their covalent radii and 0.7 Å of both atoms' shortest: Rb–O 3.0 per nm² at 2.79–3.10 Å, Rb–Se 3.0 per nm² at 3.44–3.84 Å, Rb–Bi 2.0 per nm² at 4.05–4.30 Å", "structure": {"cell_A": [[-5.827, -8.444, 0.0], [5.827, -8.444, 0.0], [0.0, 0.0, 57.6]], "symbols": "O Bi Se Bi O O Bi Se Bi O O Bi Se Bi O O Bi Se Bi O O Bi Se Bi O O Bi Se Bi O O Bi Se Bi O O Bi Se Bi O O Bi Se Bi O O Bi Se Bi O O Bi Se Bi O O Bi Se Bi O O Bi Se Bi O O Bi Se Bi O O Bi Se Bi O O Bi Se Bi O O Bi Se Bi O O Bi Se Bi O O Bi Se Bi O O Bi Se Bi O O Bi Se Bi O O Bi Se Bi O O Bi Se Bi O O Bi Se Bi O Rb O O Rb Rb O O Rb Rb O O Rb Rb O O Rb Rb O O Rb Rb O O Rb Rb O O Rb Rb O O Rb Rb O O Rb Rb O O Rb Rb O O Rb Rb O O Rb Rb O O Rb Rb O O Rb Rb O O Rb Rb O O Rb Rb O O Rb Rb O O Rb Rb O O Rb Rb O O Rb Rb O O Rb Rb O O Rb Rb O O Rb Rb O O Rb", "substrate_atoms": 120, "positions_from_the_learned_potential_A": [[-0.03, -1.76, 6.74], [-0.02, -4.0, 7.27], [-1.95, -6.45, 7.53], [3.8, -9.37, 7.57], [-1.96, -3.07, 8.08], [-0.01, -4.31, 9.46], [-0.0, -6.6, 9.87], [0.03, -0.81, 10.1], [-1.95, -3.46, 10.42], [-1.95, -5.65, 10.89], [-0.0, -7.04, 12.25], [3.88, -9.29, 12.79], [-0.0, -3.49, 12.95], [-1.94, -6.13, 13.12], [-1.94, -8.38, 13.66], [3.88, -9.72, 15.06], [-1.94, -3.53, 15.6], [-0.0, -6.17, 15.76], [-0.0, -0.36, 15.93], [-0.0, -2.62, 16.47], [-1.94, -3.96, 17.87], [-1.94, -6.21, 18.41], [3.88, -8.85, 18.58], [-0.0, -3.04, 18.74], [-0.0, -5.3, 19.28], [-1.94, -6.64, 20.68], [-0.0, -0.44, 21.22], [-1.94, -3.08, 21.39], [-0.0, -5.72, 21.55], [-0.0, -7.98, 22.09], [-0.02, -0.9, 23.5], [-0.01, -3.13, 23.98], [-1.91, -5.77, 24.35], [-0.0, -8.43, 24.37], [3.87, -10.66, 24.92], [-0.01, -3.63, 26.33], [-0.47, -5.79, 26.73], [-1.92, -8.62, 26.83], [3.85, -10.67, 27.08], [-2.18, -5.17, 27.79], [-1.97, -10.2, 6.74], [-1.97, -12.44, 7.27], [1.93, -6.45, 7.53], [-3.96, -9.37, 7.57], [1.92, -3.07, 8.08], [-1.95, -12.75, 9.46], [3.88, -6.6, 9.87], [-1.92, -9.25, 10.1], [1.93, -3.46, 10.42], [1.93, -5.65, 10.89], [3.88, -7.04, 12.25], [-3.88, -9.29, 12.79], [-1.94, -11.93, 12.95], [1.94, -6.13, 13.12], [1.94, -8.38, 13.66], [-3.88, -9.72, 15.06], [1.94, -3.53, 15.6], [3.88, -6.17, 15.76], [-1.94, -8.81, 15.93], [-1.94, -11.06, 16.47], [1.94, -3.96, 17.87], [1.94, -6.21, 18.41], [-3.88, -8.85, 18.58], [-1.94, -11.49, 18.74], [-1.94, -13.74, 19.28], [1.94, -6.64, 20.68], [-1.94, -8.89, 21.22], [1.94, -3.08, 21.39], [3.88, -5.72, 21.55], [3.88, -7.98, 22.09], [-1.95, -9.33, 23.5], [-1.97, -11.59, 23.9], [1.97, -5.8, 24.24], [3.9, -8.35, 24.33], [-3.92, -10.72, 24.88], [-1.95, -12.0, 26.17], [3.79, -5.7, 26.73], [1.92, -8.7, 27.08], [1.9, -2.78, 27.1], [2.21, -4.82, 27.87], [1.91, -10.2, 6.74], [1.92, -12.44, 7.27], [-0.01, -14.9, 7.53], [-0.08, -9.37, 7.57], [-0.02, -11.51, 8.08], [1.93, -12.75, 9.46], [-3.89, -6.6, 9.87], [1.97, -9.25, 10.1], [-0.01, -11.91, 10.42], [-0.01, -14.09, 10.89], [-3.88, -7.04, 12.25], [-0.0, -9.29, 12.79], [1.94, -11.93, 12.95], [-0.0, -14.57, 13.12], [-0.0, -16.82, 13.66], [-0.0, -9.72, 15.06], [-0.0, -11.97, 15.6], [-3.88, -6.17, 15.76], [1.94, -8.81, 15.93], [1.94, -11.06, 16.47], [-0.0, -12.4, 17.87], [-0.0, -14.65, 18.41], [-0.0, -8.85, 18.58], [1.94, -11.49, 18.74], [1.94, -13.74, 19.28], [-0.0, -15.08, 20.68], [1.94, -8.89, 21.22], [-0.0, -11.53, 21.39], [-3.88, -5.72, 21.55], [-3.88, -7.98, 22.09], [1.96, -9.34, 23.5], [1.93, -11.56, 23.96], [0.02, -14.25, 24.2], [-3.88, -8.46, 24.42], [0.0, -10.68, 24.86], [1.85, -12.01, 26.27], [1.71, -14.11, 26.79], [-0.06, -0.23, 27.04], [-0.04, -10.99, 27.05], [-0.13, -13.34, 27.74], [1.06, -10.39, 50.86], [1.83, -4.06, 49.31], [0.32, -12.5, 49.3], [1.07, -10.39, 47.6], [-1.85, -12.5, 47.62], [-1.09, -10.38, 45.86], [-2.59, -10.39, 45.85], [-1.84, -12.49, 44.16], [1.07, -10.38, 44.05], [1.83, -4.07, 42.34], [0.33, -12.47, 42.34], [1.08, -10.38, 40.64], [-1.84, -12.49, 40.52], [-1.08, -10.41, 38.81], [-2.59, -10.35, 38.81], [-1.84, -12.49, 37.11], [1.07, -10.38, 36.99], [1.83, -4.03, 35.34], [0.32, -12.48, 35.35], [1.06, -10.38, 33.45], [-1.84, -12.46, 33.53], [-1.09, -14.63, 31.97], [3.26, -6.18, 31.97], [-1.81, -12.62, 30.21], [1.06, -6.16, 50.86], [-4.0, -8.28, 49.31], [0.32, -8.28, 49.3], [1.07, -6.17, 47.6], [-1.85, -8.27, 47.62], [-1.09, -6.16, 45.86], [-2.59, -6.16, 45.85], [-1.84, -8.27, 44.16], [1.07, -6.16, 44.05], [-4.0, -8.29, 42.34], [0.33, -8.24, 42.34], [1.08, -6.16, 40.64], [-1.84, -8.27, 40.52], [-1.08, -6.18, 38.81], [-2.59, -6.13, 38.81], [-1.84, -8.27, 37.11], [1.07, -6.16, 36.99], [-4.0, -8.29, 35.34], [0.33, -8.29, 35.35], [1.09, -6.17, 33.53], [-1.84, -8.36, 33.55], [-1.09, -10.4, 31.77], [-2.58, -10.41, 31.77], [-1.86, -8.18, 30.22], [1.06, -1.94, 50.86], [1.83, -12.5, 49.31], [0.32, -4.06, 49.3], [1.07, -1.95, 47.6], [-1.85, -4.05, 47.62], [-1.09, -1.94, 45.86], [3.23, -10.39, 45.85], [-1.84, -4.05, 44.16], [1.07, -1.94, 44.05], [1.83, -12.52, 42.34], [0.33, -4.02, 42.34], [1.08, -1.94, 40.64], [-1.84, -4.05, 40.52], [-1.08, -1.96, 38.81], [3.24, -10.35, 38.81], [-1.84, -4.05, 37.11], [1.07, -1.94, 36.99], [1.81, -12.47, 35.34], [0.34, -4.03, 35.34], [1.09, -1.93, 33.44], [-1.84, -4.02, 33.6], [-1.09, -6.19, 32.02], [-2.57, -6.18, 32.02], [-1.8, -4.13, 30.35], [1.06, -14.61, 50.86], [1.83, -8.28, 49.31], [-5.51, -8.28, 49.3], [1.07, -14.61, 47.6], [3.98, -8.27, 47.62], [-1.09, -14.61, 45.86], [3.23, -6.16, 45.85], [3.99, -8.27, 44.16], [1.07, -14.6, 44.05], [1.83, -8.29, 42.34], [-5.5, -8.24, 42.34], [1.08, -14.6, 40.64], [3.99, -8.27, 40.52], [-1.08, -14.63, 38.81], [3.24, -6.13, 38.81], [3.99, -8.27, 37.11], [1.07, -14.6, 36.99], [1.82, -8.29, 35.35], [-5.49, -8.29, 35.35], [1.07, -14.61, 33.54], [3.99, -8.31, 33.57], [-1.1, -1.92, 31.88], [3.25, -10.38, 31.87], [3.97, -8.21, 30.2]], "relaxed_positions_A": [[-0.03, -1.76, 6.74], [-0.02, -4.0, 7.27], [-1.95, -6.45, 7.53], [3.8, -9.37, 7.57], [-1.96, -3.07, 8.08], [-0.01, -4.31, 9.46], [-0.0, -6.6, 9.87], [0.03, -0.81, 10.1], [-1.95, -3.46, 10.42], [-1.95, -5.65, 10.89], [0.0, -7.04, 12.25], [3.88, -9.29, 12.79], [0.0, -3.49, 12.95], [-1.94, -6.13, 13.12], [-1.94, -8.38, 13.66], [3.88, -9.72, 15.06], [-1.94, -3.53, 15.6], [0.0, -6.17, 15.76], [0.0, -0.36, 15.93], [0.0, -2.62, 16.47], [-1.94, -3.96, 17.87], [-1.94, -6.21, 18.41], [3.88, -8.85, 18.58], [0.0, -3.04, 18.74], [0.0, -5.3, 19.28], [-1.94, -6.64, 20.68], [0.0, -0.44, 21.22], [-1.94, -3.08, 21.39], [0.0, -5.72, 21.55], [0.0, -7.98, 22.09], [-0.02, -0.91, 23.49], [-0.02, -3.13, 23.98], [-1.9, -5.81, 24.36], [0.0, -8.4, 24.36], [3.86, -10.69, 24.92], [-0.02, -3.65, 26.31], [-0.4, -5.77, 26.78], [-1.93, -8.69, 26.86], [3.85, -10.76, 27.07], [-2.13, -5.14, 27.8], [-1.97, -10.2, 6.74], [-1.97, -12.44, 7.27], [1.93, -6.45, 7.53], [-3.96, -9.37, 7.57], [1.92, -3.07, 8.08], [-1.95, -12.75, 9.46], [3.88, -6.6, 9.87], [-1.92, -9.25, 10.1], [1.93, -3.46, 10.42], [1.93, -5.65, 10.89], [3.88, -7.04, 12.25], [-3.88, -9.29, 12.79], [-1.94, -11.93, 12.95], [1.94, -6.13, 13.12], [1.94, -8.38, 13.66], [-3.88, -9.72, 15.06], [1.94, -3.53, 15.6], [3.88, -6.17, 15.76], [-1.94, -8.81, 15.93], [-1.94, -11.06, 16.47], [1.94, -3.96, 17.87], [1.94, -6.21, 18.41], [-3.88, -8.85, 18.58], [-1.94, -11.49, 18.74], [-1.94, -13.74, 19.28], [1.94, -6.64, 20.68], [-1.94, -8.89, 21.22], [1.94, -3.08, 21.39], [3.88, -5.72, 21.55], [3.88, -7.98, 22.09], [-1.95, -9.34, 23.48], [-1.97, -11.57, 23.92], [1.97, -5.83, 24.24], [3.89, -8.35, 24.33], [-3.92, -10.74, 24.88], [-1.95, -12.02, 26.18], [3.8, -5.68, 26.77], [1.92, -8.73, 27.02], [1.91, -2.74, 27.09], [2.17, -4.83, 27.85], [1.91, -10.2, 6.74], [1.92, -12.44, 7.27], [-0.01, -14.9, 7.53], [-0.08, -9.37, 7.57], [-0.02, -11.51, 8.08], [1.93, -12.75, 9.46], [-3.89, -6.6, 9.87], [1.97, -9.25, 10.1], [-0.01, -11.91, 10.42], [-0.01, -14.09, 10.89], [-3.88, -7.04, 12.25], [0.0, -9.29, 12.79], [1.94, -11.93, 12.95], [0.0, -14.57, 13.12], [0.0, -16.82, 13.66], [0.0, -9.72, 15.06], [0.0, -11.97, 15.6], [-3.88, -6.17, 15.76], [1.94, -8.81, 15.93], [1.94, -11.06, 16.47], [0.0, -12.4, 17.87], [0.0, -14.65, 18.41], [0.0, -8.85, 18.58], [1.94, -11.49, 18.74], [1.94, -13.74, 19.28], [0.0, -15.08, 20.68], [1.94, -8.89, 21.22], [0.0, -11.53, 21.39], [-3.88, -5.72, 21.55], [-3.88, -7.98, 22.09], [1.95, -9.35, 23.48], [1.92, -11.56, 23.98], [0.02, -14.28, 24.23], [-3.89, -8.45, 24.41], [-0.0, -10.69, 24.87], [1.85, -12.04, 26.27], [1.71, -14.12, 26.83], [-0.07, -0.27, 27.0], [-0.04, -10.94, 27.05], [-0.13, -13.38, 27.78], [1.06, -10.39, 50.88], [1.83, -4.06, 49.33], [0.32, -12.51, 49.32], [1.07, -10.4, 47.61], [-1.84, -12.5, 47.64], [-1.09, -10.39, 45.87], [-2.59, -10.39, 45.86], [-1.84, -12.5, 44.18], [1.08, -10.39, 44.06], [1.83, -4.08, 42.36], [0.33, -12.47, 42.35], [1.08, -10.39, 40.65], [-1.84, -12.5, 40.54], [-1.08, -10.41, 38.83], [-2.59, -10.36, 38.83], [-1.84, -12.5, 37.13], [1.08, -10.39, 37.01], [1.83, -4.04, 35.33], [0.32, -12.48, 35.33], [1.07, -10.38, 33.47], [-1.84, -12.48, 33.58], [-1.1, -14.64, 31.97], [3.26, -6.19, 31.97], [-1.81, -12.62, 30.25], [1.06, -6.17, 50.88], [-4.0, -8.29, 49.33], [0.32, -8.29, 49.32], [1.07, -6.18, 47.61], [-1.84, -8.28, 47.64], [-1.09, -6.17, 45.87], [-2.59, -6.17, 45.86], [-1.84, -8.28, 44.18], [1.08, -6.17, 44.06], [-3.99, -8.3, 42.36], [0.33, -8.25, 42.35], [1.08, -6.17, 40.65], [-1.84, -8.28, 40.54], [-1.08, -6.19, 38.83], [-2.59, -6.14, 38.83], [-1.84, -8.28, 37.13], [1.08, -6.17, 37.01], [-4.0, -8.29, 35.33], [0.33, -8.29, 35.33], [1.09, -6.17, 33.54], [-1.84, -8.34, 33.61], [-1.11, -10.4, 31.83], [-2.57, -10.41, 31.83], [-1.87, -8.2, 30.26], [1.06, -1.95, 50.88], [1.83, -12.51, 49.33], [0.32, -4.06, 49.32], [1.07, -1.95, 47.61], [-1.84, -4.06, 47.64], [-1.09, -1.95, 45.87], [3.24, -10.39, 45.86], [-1.84, -4.06, 44.18], [1.08, -1.94, 44.06], [1.83, -12.52, 42.36], [0.33, -4.03, 42.35], [1.08, -1.94, 40.65], [-1.84, -4.05, 40.54], [-1.08, -1.97, 38.83], [3.24, -10.36, 38.83], [-1.84, -4.06, 37.13], [1.08, -1.94, 37.01], [1.81, -12.49, 35.33], [0.34, -4.04, 35.33], [1.09, -1.94, 33.47], [-1.84, -4.03, 33.65], [-1.1, -6.19, 32.03], [-2.57, -6.18, 32.03], [-1.8, -4.14, 30.38], [1.06, -14.61, 50.88], [1.83, -8.29, 49.33], [-5.51, -8.29, 49.32], [1.07, -14.62, 47.61], [3.98, -8.28, 47.64], [-1.09, -14.61, 45.87], [3.24, -6.17, 45.86], [3.99, -8.28, 44.18], [1.08, -14.61, 44.06], [1.83, -8.3, 42.36], [-5.5, -8.25, 42.35], [1.08, -14.61, 40.65], [3.99, -8.28, 40.54], [-1.08, -14.64, 38.83], [3.24, -6.14, 38.83], [3.99, -8.28, 37.13], [1.08, -14.61, 37.01], [1.82, -8.29, 35.33], [-5.49, -8.29, 35.33], [1.07, -14.62, 33.54], [3.99, -8.31, 33.61], [-1.1, -1.93, 31.9], [3.26, -10.38, 31.89], [3.97, -8.24, 30.23]], "largest_force_eV_per_A": 0.015}, "notes_on_the_results": {"warnings": ["Alone, the slab of RbO has states deep in its gap, as a face that isn't fully reconstructed does. Its bare levels, the dipole and the work may therefore be far from a real surface's, and so may the line-up where the crystals hardly bond.", "In r²SCAN's narrower gaps the two crystals' bands overlap, so charge that passes between them may make the offsets too small.", "The comparison with measurements had no search of the whole zone, and took every spin–orbit shift from r²SCAN, so it doesn't test how the edges of Bi₂O₂Se are found here."]}, "run_times": ["structure search with the learned potential PET-MAD and D3 (216 atoms): 851 s on 16 vCPUs (AMD EPYC).", "r²SCAN+rVV10 potentials and edges of a bulk crystal in our DFT code, 2 runs (4 to 5 atoms): 5 s each on 16 vCPUs (AMD EPYC).", "HSE06 band edges of a bulk crystal in our DFT code, 2 runs (4 to 5 atoms): 6 s each on 16 vCPUs (AMD EPYC).", "r²SCAN+rVV10 relaxation of a slab in our DFT code, 2 runs (96 to 216 atoms): 522 to 6,994 s each on 16 vCPUs (AMD EPYC).", "r²SCAN+rVV10 single point of a slab in our DFT code, 2 runs (96 to 216 atoms): 489 to 2,329 s each on 16 vCPUs (AMD EPYC).", "r²SCAN+rVV10 relaxation of a slab in our DFT code (120 atoms): 265 s on 16 vCPUs (Intel Xeon).", "r²SCAN+rVV10 single point of a slab in our DFT code (120 atoms): 112 s on 16 vCPUs (AMD EPYC).", "HSE06 band edges of Bi₂O₂Se, at listed points and over the zone, in our DFT code (5 atoms): 14 s on 16 vCPUs (AMD EPYC).", "HSE06 band edges of Bi₂O₂Se over the zone, without and with spin–orbit coupling, each started from r²SCAN, in our DFT code (5 atoms): 34 s on 16 vCPUs (Intel Xeon).", "HSE06 band edges of RbO, at listed points and over the zone, in our DFT code (4 atoms): 9 s on 16 vCPUs (AMD EPYC)."]}